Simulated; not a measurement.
{"formula": "V6Ge5", "space_group": "Ibam", "property": "plasma frequency and Fermi velocity", "method": {"name": "r²SCAN", "program": "The DFT code and BoltzTraP2 26.3.1", "known_error": "In our tests on 28 metals, its plasma frequencies missed the measured ones by 13% in the median and were mostly too high, most of all in the magnets Fe and FeSn, at 1.7 and 2.6 times the measured."}, "notes": ["BoltzTraP2 interpolated the bands from 4212 irreducible k-points. The sums over the Fermi surface are at 300 K, without spin–orbit coupling, averaged over magnetic domains. The plasma frequency is Drude's, unscreened. All electrons are taken to have one mean free path λ, which isn't calculated. Correlations that make electrons heavier are left out.", "These are the figures of the magnetic order that is given, and can change much with that order.", "The remaining notes are on the crystal's structure and ground state.", "r²SCAN can give a metal moments that are too large, or that the real one lacks, and can choose the wrong order.", "r²SCAN's large moments on V made several metals' volumes over 5% too large in our tests."], "caution": "The crystal's structure or ground state is in some doubt; see the notes after the results.", "structure": {"cell": {"a": 7.636, "b": 16.494, "c": 5}, "sites": [["V", "8g", 0, 0.3091, 0.25], ["V", "8j", 0.115, 0.1475, 0], ["V", "8j", 0.2461, 0.4346, 0], ["Ge", "4a", 0, 0, 0.25], ["Ge", "8j", 0.0981, 0.5665, 0], ["Ge", "8j", 0.1993, 0.7885, 0]], "relaxed_in": "r²SCAN", "starting_structure": "a guess, made by putting other elements into another crystal's structure, and relaxing or resizing it with learned potentials"}, "values": {"plasma_frequency_eV": 1.65, "rms_fermi_velocity_1e5_m_per_s": 1.64, "resistivity_times_mean_free_path_1e-16_ohm_m2": 32.9, "lowest_plasma_frequency_eV": 1.17, "highest_plasma_frequency_eV": 2.02, "resistivity_times_mean_free_path_along_best_axis_1e-16_ohm_m2": 22.6, "resistivity_times_mean_free_path_along_worst_axis_1e-16_ohm_m2": 51.8, "spin_polarisation_of_current_percent": 40}, "ground_state": {"method": "r²SCAN", "program": "dft", "energy_above_hull_meV_per_atom": 19, "magnetic_order": "ferrimagnetic", "kind_of_order_is_decided_in_this_method": false}, "notes_on_the_results": {"notes": ["The plasma frequency is 2.02 eV along a, 1.64 along c and 1.17 along b, with a root mean square of 1.65.", "The resistivity times λ is 22.6 × 10⁻¹⁶ Ω m² along a, 36.3 along c and 51.8 along b, with a harmonic mean of 32.9.", "The mean plasma frequency is 1.38 eV for the majority spin and 0.90 eV for the minority spin, which add in squares. In these sums the two spins have 0.31 and 0.24 states per eV and atom, with root-mean-square velocities of 1.84 and 1.36 × 10⁵ m/s. With one relaxation time, the current's spin polarisation is 40%, in favour of the majority spin.", "The remaining notes are on the crystal's structure and ground state.", "The magnetic order is undecided, since the lowest states are too close to rank with confidence.", "In its magnetic order, a distortion shifts atoms by up to 0.02 Å, which is averaged out in the structure that is given."]}, "run_times": {"this_property": ["r²SCAN single point with band energies, 20 runs (22 atoms, 320 k-points, spin-polarised): from 97 s (bands at 78 k-points) to 3.5 min (bands at 320 k-points) on 16 vCPUs (AMD EPYC), summing to 51 min.", "BoltzTraP2, band interpolation and Boltzmann transport, 4 runs (22 atoms): from 5 s (19 bands, 78 irreducible k-points) to 14 s (20 bands, 1,412 irreducible k-points) on 4 vCPUs (AMD EPYC), summing to 29 s.", "BoltzTraP2, band interpolation and Boltzmann transport (22 atoms, 20 bands, 4,212 irreducible k-points): 60 s on 32 vCPUs (AMD EPYC).", "Together these used 14 vCPU-hours."]}}